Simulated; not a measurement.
{"material": "Fm-3m Li₂S(111) on Fm-3m Na₂Se(111)", "family": "junctions of semiconductors and insulators", "design": {"substrate": "Na2Se", "film": "Li2S", "fit": 1}, "method": "One abrupt interface between two stoichiometric slabs in vacuum, at 0 K, with the film strained to the substrate. Indices are on the axes of each space group's standard setting. Each crystal was relaxed beforehand in r²SCAN+rVV10 in VASP. The learned potential PET-MAD ranked its faces and endings, and with D3 chose the arrangement, and but for magnetic metals and some other magnets set the film's thinning and inner displacements and each slab's far face, which DFT holds as they are. r²SCAN+rVV10 in our DFT code (PAW, 480 eV, dipole correction) relaxed up to 6 Å on each side of the interface, and the same atoms of each slab alone, for up to three pairs of endings. The values are those of the pair with the highest work of separation less the cost of its two cuts, which is the potential's less what the bare slabs gain in DFT. Band edges are those of the unstrained bulk crystals in HSE06, plus any spin–orbit shift from r²SCAN in VASP, lined up by the atoms' potentials in each slab's middle, and followed to the interface along any field there.", "check_against_measurements": {"summary": "The valence offsets were compared with published measurements on 103 pairs, whatever face was measured, and the conduction offsets on 40, many of them derived from measured gaps. They were 0.91 and 0.93 eV off (root mean square). Half of the valence offsets were within 0.38 eV, but 19 missed by over 1 eV, and the worst by 3.9 eV. Sorted afterwards, those with a face that is said to be made neutral by a partly filled plane, or with a warning of a field, did no better than predicting no change, and those with a gap of over 6 eV were about 1.2 eV off. The work and the dipole are unchecked. About a fifth of the library was added after this comparison: most of its magnets, ordered alloys and semimetals, every crystal of over 24 atoms, and those with Pr, Nd or a noble gas.", "properties": {"valence offset": {"bar": "missed, with a mean error in a change of 0.92 eV, against a bar of 0.35 and 1.76 for predicting no change", "least_change_taken_as_resolved": "0.95 eV"}, "conduction offset": {"bar": "missed, with a mean error in a change of 0.70 eV, against a bar of 0.35 and 1.42 for predicting no change", "least_change_taken_as_resolved": "0.95 eV"}}}, "known_limit": "Our DFT code often warns that a k-mesh, which is shifted off Γ, lacks the crystal's symmetry. For 107 bulk crystals with that warning, the HSE06 gaps were within 0.1 eV of VASP's. Its effect on the slabs is untested.", "warnings": ["Nothing tests how far the two crystals would react in time, or whether this interface could be grown. Other faces, endings or oxygen contents can give very different values."], "caution": "Some of these results are doubtful; see the notes after them.", "substrate": {"formula": "Na2Se", "space_group": "Fm-3m", "lattice_lengths_A": [6.736, 6.736, 6.736], "face": "(111)", "cells_in_the_ending": 1, "outer_planes_before_relaxing": "Na, Se at 1.0 Å, Na at 1.9 Å", "on_the_relaxed_bare_face": "each element's outermost atom lies at a depth of 0.0 Å for Na and 0.9 Å for Se", "hse06_gap_eV": 2.95, "r2scan_rvv10_gap_without_spin_orbit_coupling_eV": 2.66, "spin_orbit_coupling_included": true, "bare_ionisation_energy_eV": 4.51, "bare_electron_affinity_eV": 1.56}, "film": {"formula": "Li2S", "space_group": "Fm-3m", "lattice_lengths_A": [5.66, 5.66, 5.66], "face": "(111)", "cells_in_the_ending": 1, "outer_planes_before_relaxing": "Li, S at 0.8 Å, Li at 1.6 Å", "on_the_relaxed_bare_face": "each element's outermost atom lies at a depth of 0.0 Å for Li and 0.6 Å for S", "note": "The lattice lengths are the unstrained crystal's, and the bare levels the strained film's.", "hse06_gap_eV": 4.32, "r2scan_rvv10_gap_without_spin_orbit_coupling_eV": 3.8, "spin_orbit_coupling_included": false, "bare_ionisation_energy_eV": 5.44, "bare_electron_affinity_eV": 1.11}, "fit": "4 cells of Li₂S(111) on 3 of Na₂Se(111), with [1-10] along [1-21], in 58.9 Å² and 117 atoms; the film is strained by +3.1% and +3.1% in the plane and −1.1% along its normal", "values": {"valence_offset_eV": -0.58, "conduction_offset_eV": 0.8, "work_of_separation_J_per_m2": 0.35, "shortest_distance_across_A": 2.45, "interface_dipole_eV": 0.35, "alignment": "straddling (type I), with the lower conduction edge in Na₂Se and the higher valence edge in Na₂Se"}, "standard_errors": {}, "definitions": {"valence_offset_eV": "The film's valence edge less the substrate's.", "conduction_offset_eV": "The film's conduction edge less the substrate's.", "work_of_separation_J_per_m2": "The energy to part the interface into two relaxed slabs, with the film still strained.", "shortest_distance_across_A": "The shortest distance between an atom of the substrate and one of the film.", "interface_dipole_eV": "How far joining raises the film's levels against the substrate's, from where a common vacuum level puts them."}, "search": ["the learned potential PET-MAD, with D3's dispersion, relaxed 32 placings, and has a work of separation of 0.51 J/m² for this one", "Na₂Se ends, before relaxing and in one cell of its face, in Na, Se at 1.0 Å, Na at 1.9 Å", "Li₂S ends, before relaxing and in one cell of its face, in Li, S at 0.8 Å, Li at 1.6 Å"], "other_endings": [], "bonding": "shortest distance across 2.45 Å (Li–Se, the film's atom first); contacts within 1.17 times their covalent radii and 0.7 Å of both atoms' shortest: Li–Se 5.1 per nm² at 2.45–2.79 Å, Li–Na 11.9 per nm² at 2.81–3.34 Å, S–Na 5.1 per nm² at 2.81–2.94 Å", "structure": {"cell_A": [[0.0, 8.249, 0.0], [-7.144, -4.125, 0.0], [0.0, 0.0, 50.4]], "symbols": "Na Se Na Na Se Na Na Se Na Na Se Na Na Se Na Na Se Na Na Se Na Na Se Na Na Se Na Na Se Na Na Se Na Na Se Na Na Se Na Na Se Na Na Se Na Li S Li Li S Li Li S Li Li S Li Li S Li Li S Li Li S Li Li S Li Li S Li Li S Li Li S Li Li S Li Li S Li Li S Li Li S Li Li S Li Li S Li Li S Li Li S Li Li S Li Li S Li Li S Li Li S Li Li S Li", "substrate_atoms": 45, "positions_from_the_learned_potential_A": [[-2.38, 1.38, 6.81], [-4.76, 2.75, 7.68], [-4.75, 0.01, 8.7], [-4.77, 2.75, 10.63], [-4.76, -0.0, 11.6], [-2.38, 1.37, 12.58], [-4.76, -0.0, 14.52], [-2.38, 1.37, 15.49], [-4.76, 2.75, 16.46], [-2.38, 1.37, 18.41], [-4.76, 2.75, 19.38], [-4.75, -0.02, 20.31], [-4.72, 2.67, 22.32], [-4.76, -0.07, 23.18], [-2.06, 1.63, 24.59], [-4.76, 5.5, 6.81], [-7.14, -1.37, 7.68], [-7.13, -4.12, 8.7], [-0.01, 2.75, 10.63], [0.0, 0.0, 11.6], [-4.76, -2.75, 12.58], [0.0, 0.0, 14.52], [-4.76, -2.75, 15.49], [-7.14, -1.37, 16.46], [-4.76, -2.75, 18.41], [-0.0, 2.75, 19.38], [-7.13, 4.09, 20.36], [-0.08, 2.73, 22.23], [-0.0, 8.16, 23.29], [-4.91, -2.79, 23.99], [-7.14, 1.38, 6.81], [-2.37, 6.88, 7.68], [-2.37, 4.13, 8.7], [-2.39, -1.38, 10.63], [-2.38, 4.12, 11.6], [-7.14, 1.37, 12.58], [-2.38, 4.12, 14.52], [0.0, 5.5, 15.49], [-2.38, -1.37, 16.46], [0.0, 5.5, 18.41], [-2.38, -1.37, 19.38], [-2.4, 4.16, 20.36], [-2.35, -1.34, 22.32], [-2.42, 4.19, 23.28], [-7.11, 1.21, 24.29], [-5.5, -3.08, 43.59], [-6.69, -1.01, 42.99], [-0.73, 5.17, 42.17], [-6.69, -1.01, 40.55], [-0.73, 5.17, 39.74], [-5.5, -3.07, 38.96], [-0.74, 5.18, 37.32], [-5.5, -3.07, 36.53], [-6.69, -1.01, 35.73], [-5.5, -3.07, 34.09], [-6.69, -1.01, 33.29], [-0.74, 5.18, 32.5], [-6.69, -1.01, 30.86], [-0.74, 5.2, 30.08], [-5.5, -3.11, 29.22], [-0.77, 5.28, 27.65], [-1.82, 3.15, 26.93], [-6.66, -1.01, 26.58], [-5.5, 1.05, 43.59], [-6.69, 3.11, 42.99], [-0.73, 1.05, 42.17], [-6.69, 3.11, 40.55], [-0.73, 1.05, 39.74], [-5.5, 1.05, 38.96], [-0.74, 1.05, 37.32], [-5.5, 1.05, 36.53], [-6.69, 3.11, 35.73], [-5.5, 1.05, 34.09], [-6.69, 3.11, 33.29], [-0.74, 1.05, 32.5], [-6.69, 3.11, 30.86], [-0.73, 1.04, 30.06], [-5.51, 1.08, 29.25], [-1.01, 1.04, 27.67], [-2.0, -0.99, 26.73], [-6.77, 3.5, 25.9], [-1.92, -1.01, 43.59], [-3.11, 1.05, 42.99], [-4.3, 3.11, 42.17], [-3.12, 1.05, 40.55], [-4.31, 3.11, 39.74], [-1.93, -1.01, 38.96], [-4.31, 3.11, 37.32], [-1.93, -1.01, 36.53], [-3.12, 1.05, 35.73], [-1.93, -1.01, 34.09], [-3.12, 1.05, 33.29], [-4.31, 3.11, 32.5], [-3.12, 1.05, 30.86], [-4.31, 3.11, 30.05], [-1.92, -1.01, 29.29], [-4.22, 3.04, 27.54], [-5.61, 1.12, 26.82], [-4.06, -0.1, 25.52], [-1.92, 3.11, 43.59], [-3.11, 5.17, 42.99], [-4.3, -1.01, 42.17], [-3.12, 5.17, 40.55], [-4.31, -1.01, 39.74], [-1.93, 3.11, 38.96], [-4.31, -1.01, 37.32], [-1.93, 3.11, 36.53], [-3.12, 5.18, 35.73], [-1.93, 3.11, 34.09], [-3.12, 5.18, 33.29], [-4.31, -1.01, 32.5], [-3.12, 5.18, 30.86], [-4.31, -1.01, 30.09], [-1.92, 3.15, 29.32], [-4.18, -1.11, 27.77], [-5.34, -2.99, 26.77], [-2.87, 5.02, 25.91]], "relaxed_positions_A": [[-2.38, 1.38, 6.81], [-4.76, 2.75, 7.68], [-4.75, 0.01, 8.7], [-4.77, 2.75, 10.63], [-4.76, 0.0, 11.6], [-2.38, 1.37, 12.58], [-4.76, 0.0, 14.52], [-2.38, 1.37, 15.49], [-4.76, 2.75, 16.46], [-2.38, 1.37, 18.41], [-4.76, 2.75, 19.38], [-4.75, -0.02, 20.31], [-4.72, 2.67, 22.32], [-4.76, -0.07, 23.18], [-2.06, 1.63, 24.59], [-4.76, 5.5, 6.81], [-7.14, -1.37, 7.68], [-7.13, -4.12, 8.7], [-0.01, 2.75, 10.63], [0.0, 0.0, 11.6], [-4.76, -2.75, 12.58], [0.0, 0.0, 14.52], [-4.76, -2.75, 15.49], [-7.14, -1.37, 16.46], [-4.76, -2.75, 18.41], [0.0, 2.75, 19.38], [-7.13, 4.09, 20.36], [-0.08, 2.73, 22.23], [-0.0, 8.16, 23.29], [-4.91, -2.79, 23.99], [-7.14, 1.38, 6.81], [-2.37, 6.88, 7.68], [-2.37, 4.13, 8.7], [-2.39, -1.38, 10.63], [-2.38, 4.12, 11.6], [-7.14, 1.37, 12.58], [-2.38, 4.12, 14.52], [0.0, 5.5, 15.49], [-2.38, -1.37, 16.46], [0.0, 5.5, 18.41], [-2.38, -1.37, 19.38], [-2.4, 4.16, 20.36], [-2.35, -1.34, 22.32], [-2.42, 4.19, 23.28], [-7.11, 1.21, 24.29], [-5.5, -3.08, 43.59], [-6.69, -1.01, 42.99], [-0.73, 5.17, 42.17], [-6.69, -1.01, 40.55], [-0.73, 5.17, 39.74], [-5.5, -3.07, 38.96], [-0.74, 5.18, 37.32], [-5.5, -3.07, 36.53], [-6.69, -1.01, 35.73], [-5.5, -3.07, 34.09], [-6.69, -1.01, 33.29], [-0.74, 5.18, 32.5], [-6.69, -1.01, 30.86], [-0.74, 5.2, 30.08], [-5.5, -3.11, 29.22], [-0.77, 5.28, 27.65], [-1.82, 3.15, 26.93], [-6.66, -1.01, 26.58], [-5.5, 1.05, 43.59], [-6.69, 3.11, 42.99], [-0.73, 1.05, 42.17], [-6.69, 3.11, 40.55], [-0.73, 1.05, 39.74], [-5.5, 1.05, 38.96], [-0.74, 1.05, 37.32], [-5.5, 1.05, 36.53], [-6.69, 3.11, 35.73], [-5.5, 1.05, 34.09], [-6.69, 3.11, 33.29], [-0.74, 1.05, 32.5], [-6.69, 3.11, 30.86], [-0.73, 1.04, 30.06], [-5.51, 1.08, 29.25], [-1.01, 1.04, 27.67], [-2.0, -0.99, 26.73], [-6.77, 3.5, 25.9], [-1.92, -1.01, 43.59], [-3.11, 1.05, 42.99], [-4.3, 3.11, 42.17], [-3.12, 1.05, 40.55], [-4.31, 3.11, 39.74], [-1.93, -1.01, 38.96], [-4.31, 3.11, 37.32], [-1.93, -1.01, 36.53], [-3.12, 1.05, 35.73], [-1.93, -1.01, 34.09], [-3.12, 1.05, 33.29], [-4.31, 3.11, 32.5], [-3.12, 1.05, 30.86], [-4.31, 3.11, 30.05], [-1.92, -1.01, 29.29], [-4.22, 3.04, 27.54], [-5.61, 1.12, 26.82], [-4.06, -0.1, 25.52], [-1.92, 3.11, 43.59], [-3.11, 5.17, 42.99], [-4.3, -1.01, 42.17], [-3.12, 5.17, 40.55], [-4.31, -1.01, 39.74], [-1.93, 3.11, 38.96], [-4.31, -1.01, 37.32], [-1.93, 3.11, 36.53], [-3.12, 5.18, 35.73], [-1.93, 3.11, 34.09], [-3.12, 5.18, 33.29], [-4.31, -1.01, 32.5], [-3.12, 5.18, 30.86], [-4.31, -1.01, 30.09], [-1.92, 3.15, 29.32], [-4.18, -1.11, 27.77], [-5.34, -2.99, 26.77], [-2.87, 5.02, 25.91]], "largest_force_eV_per_A": 0.044}, "notes_on_the_results": {"warnings": ["The joined cell has rearranged, moving an atom of Li in Li₂S by 1.6 Å, and another search could end elsewhere."]}, "run_times": ["structure search with the learned potential PET-MAD and D3 (117 atoms): 204 s on 16 vCPUs (Intel Xeon).", "r²SCAN+rVV10 potentials and edges of a bulk crystal in our DFT code, 2 runs (3 atoms): 4 to 6 s each on 16 vCPUs (AMD EPYC).", "HSE06 band edges of a bulk crystal in our DFT code, 2 runs (3 atoms): 5 s each on 16 vCPUs (AMD EPYC).", "r²SCAN+rVV10 relaxation of a slab in our DFT code, 3 runs (45 to 117 atoms): 18 to 48 s each on 16 vCPUs (AMD EPYC, Intel Xeon).", "r²SCAN+rVV10 single point of a slab in our DFT code, 3 runs (45 to 117 atoms): 23 to 116 s each on 16 vCPUs (AMD EPYC)."]}